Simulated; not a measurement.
{"formula": "Y11Rh4Ga9", "space_group": "Cmmm", "property": "plasma frequency and Fermi velocity", "method": {"name": "r²SCAN", "program": "The DFT code and BoltzTraP2 26.3.1", "known_error": "In our tests on 28 metals, its plasma frequencies missed the measured ones by 13% in the median and were mostly too high, most of all in the magnets Fe and FeSn, at 1.7 and 2.6 times the measured."}, "notes": ["BoltzTraP2 interpolated the bands from 536 irreducible k-points. The sums over the Fermi surface are at 300 K, without spin–orbit coupling. The plasma frequency is Drude's, unscreened. All electrons are taken to have one mean free path λ, which isn't calculated. Correlations that make electrons heavier are left out."], "values": {"plasma_frequency_eV": 3.16, "rms_fermi_velocity_1e5_m_per_s": 4.15, "resistivity_times_mean_free_path_1e-16_ohm_m2": 23.1, "lowest_plasma_frequency_eV": 1.63, "highest_plasma_frequency_eV": 4.71, "resistivity_times_mean_free_path_along_best_axis_1e-16_ohm_m2": 11.4, "resistivity_times_mean_free_path_along_worst_axis_1e-16_ohm_m2": 64.2}, "structure": {"cell": {"a": 13.87, "b": 20.753, "c": 3.623}, "sites": [["Y", "2a", 0, 0, 0], ["Y", "4g", 0.3071, 0, 0], ["Y", "4i", 0, 0.1682, 0], ["Y", "4i", 0, 0.3735, 0], ["Y", "8p", 0.2403, 0.1711, 0], ["Rh", "8q", 0.1568, 0.3979, 0.5], ["Ga", "2c", 0.5, 0, 0.5], ["Ga", "8q", 0.1014, 0.268, 0.5], ["Ga", "8q", 0.1476, 0.0691, 0.5]], "relaxed_in": "r²SCAN", "starting_structure": "a guess, made by putting other elements into a known structure and scaling its cell"}, "ground_state": {"method": "r²SCAN", "program": "dft", "energy_above_hull_meV_per_atom": 69, "magnetic_order": "none"}, "notes_on_the_results": {"notes": ["The plasma frequency is 4.71 eV along c, 2.28 along a and 1.63 along b, with a root mean square of 3.16. On their own k-mesh, these sums have 0.48 states per eV and atom at the Fermi level.", "The resistivity times λ is 11.4 × 10⁻¹⁶ Ω m² along c, 38.2 along a and 64.2 along b, with a harmonic mean of 23.1."]}, "run_times": {"this_property": ["r²SCAN single point with band energies, 7 runs (24 atoms, 108 k-points): from 45 s (bands at 36 k-points) to 3.2 min (bands at 320 k-points) on 16 vCPUs, summing to 11 min.", "BoltzTraP2, band interpolation and Boltzmann transport, 4 runs (24 atoms): from 3 s (15 bands, 36 irreducible k-points) to 5 s (16 bands, 192 irreducible k-points) on 4 vCPUs (AMD EPYC), summing to 16 s.", "Together these used 3.0 vCPU-hours."]}}